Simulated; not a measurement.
{"formula": "Ba4Ti3O10", "space_group": "I4/mmm", "property": "band gap", "method": {"name": "HSE06, without phonons or spin–orbit coupling, but for the values that name the coupling", "program": "dft", "known_error": "In our tests on 25 oxides of early transition metals to which it gave 2 to 4 eV, HSE06 missed the measured gap, mostly an edge of absorption, by 0.4 eV on average, and was usually too wide."}, "notes": ["Coordinates of k are in the reciprocal axes of the conventional cell."], "values": {"band_gap_eV": 3.23, "gap_type": "indirect", "valence_top_at": "zone-boundary point k = (0.5, 0.5, 0.5)", "conduction_bottom_at": "Γ", "least_direct_gap_eV": 3.34, "least_direct_gap_at": "zone-boundary point k = (0, 0, 1)", "band_gap_with_spin_orbit_eV": 3.23}, "structure": {"cell": {"a": 4.002, "c": 29.332}, "sites": [["Ba", "4e", 0, 0, 0.2987], ["Ba", "4e", 0, 0, 0.4325], ["Ti", "2a", 0, 0, 0], ["Ti", "4e", 0, 0, 0.1373], ["O", "4c", 0, 0.5, 0], ["O", "4e", 0, 0, 0.0679], ["O", "4e", 0, 0, 0.2033], ["O", "8g", 0, 0.5, 0.1369]], "relaxed_in": "r²SCAN", "starting_structure": "a guess, made by putting other elements into another crystal's structure, and relaxing or resizing it with learned potentials"}, "ground_state": {"method": "r²SCAN", "program": "dft", "energy_above_hull_meV_per_atom": 7, "band_gap_eV": 2.15, "magnetic_order": "none"}, "notes_on_the_results": {"notes": ["Spin–orbit coupling doesn't change the gap in r²SCAN on this structure, and so is taken not to change HSE06's."]}, "run_times": {"this_property": ["HSE06 single point with band energies (17 atoms, 49 k-points, bands at 3 k-points): 26 s on 16 vCPUs (AMD EPYC).", "r²SCAN+SOC single point with band energies (17 atoms, 49 k-points, with a search for the band edges over many further k-points): 30 s on 16 vCPUs (AMD EPYC).", "Together these used 15 vCPU-minutes.", "Of these, the runs added for a study of the band edges with spin–orbit coupling (methods run: r²SCAN+SOC) used 8.0 vCPU-minutes.", "A calculation may also rest on runs that weren't added for it."]}}